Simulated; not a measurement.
{"film": "amorphous In–Ga oxide (In:Ga = 1:2)", "defect": "one added O", "series": "Added O atoms in amorphous In–Ga oxide (In:Ga = 1:2), from site to site", "method": "Plane-wave PAW DFT in our DFT code, at the one k-point (¼, ¼, ¼) and at the film's own fixed lattice. r²SCAN found the structures, with the middle of a smooth cutoff at 330 eV in the searches and then at 540 eV. HSE06, DD-PBE0 and HISS are single points at those structures, at 510 eV. DD-PBE0 has 1/ε∞ = 0.284 of exact exchange, by the film's calculated ε∞, and HISS is a double range-separated hybrid. An even number of electrons was relaxed without spin, and then tested for a lower magnetic state in r²SCAN, but in the hybrids only at a peroxide's saddles with a narrow gap. \"HSE06, relaxed\" is no single point, but has each structure converged again in HSE06. At each charge DFT relaxed starting structures about the site. Where a first round of those gave a form of the wanted sort, with an even number of electrons, a learned potential proposed more. The lowest form of that sort was taken, which needn't be the lowest in the cell. Where hops were searched, it then settled, step by step, into any lower minimum that it reaches with its charge kept, either over less than 0.2 eV or, if that minimum is no hop away, by a way no higher than its lowest hop. The film wasn't annealed about it. At −2 the added O is an oxide ion like the rest, and is taken to be the one that is left over when all O are matched to the perfect film's sites by the least movement. At 0 two O are bonded, as a peroxide. The first starts lay within about 3.5 Å of the chosen O, and were followed wherever they relaxed to. The charge −1, which has one hole within 4.2 Å of the added O, was searched from their forms. A single hole counts as trapped if two atoms have at least 0.45 of its spin in r²SCAN, by Hirshfeld's moments. r²SCAN tends to spread a hole, and to distort the film too little about it. It may find none where a hybrid would, and the hybrids' single points may bind one too weakly. That, or a missed form, would make the correlation energy U too low. So a hole was also relaxed in HSE06 directly, with the metals pushed back from one O near the defect, and the spin set there. It began from r²SCAN's lowest minimum, or from the form with no hole, and r²SCAN's starts may include its result. In \"HSE06, relaxed\", levels and comparisons between sites take the lower of the two forms, unless that hole went over 4.2 Å away. Where it's over 0.1 eV the lower, those comparisons leave out the other methods' values that involve this charge, as a film's means always do. They leave out those values in every method where HSE06's hole didn't stay at the defect, and r²SCAN's lies over 0.2 eV above one that spread or went elsewhere. A hop moves the defect by over 1.5 Å, or changes which anions are bonded to each other. It keeps its charge all the way, and in r²SCAN has a barrier back of at least 0.15 eV. Ways on which the charge leaves for a band weren't aimed at, and don't count. An oxide ion often moves by pushing on the next, so any O within 3 Å of it may make that move. But where the spare's own place moves no more than 1.5 Å, it's called a rearrangement, and isn't ranked among the ion's hops. A peroxide's paths were searched without spin, so a lower one on which its two holes part would be missed. A hop's barrier is r²SCAN's highest saddle over the start, with no zero-point energy or correction for images. Where it has several, those within 0.1 eV of that one were tested too, and some lower ones, as where its prefactor is large. So was every saddle at which a peroxide's bond is over 1.6 Å long, or shared with a third O, as the hybrids raise those. Its rate adds the waiting time over any of them that lengthens the wait by a quarter or more in some method. An untested one may still be the slowest. A rate is along that one way, and counts no time in any minimum but the start. A hop's end may fall further. A single hop may be undone, so these aren't the activation energies of diffusion. Climbing-image nudged elastic bands (NEBs) ran towards the likeliest neighbouring minima. A saddle was sought at each hump, and any that converged was relaxed down both sides, until saddles, or NEBs with no hump, joined the two ends, or a few rounds had run. The lowest hops found are given, with each sort of end in turn. Rates are from harmonic transition-state theory with quantum modes and no thermal expansion, times Skodje and Truhlar's tunnelling factor for a parabolic barrier. A prefactor is one saddle's rate divided by exp(−barrier/kT), so it includes the zero-point energy, which the barrier leaves out. Every method's rate has r²SCAN's prefactor, in which any other mode within 15 cm⁻¹ of zero counts as 15. The modes are the whole cell's, at the lower cutoff. Structures and charges are r²SCAN's. A way that was still unjoined after a few rounds of NEBs was dropped, unless those put it under every joined hop, in which case more were run. In, Ga and Zn count as bonded to O, F or N within 2.65, 2.35 and 2.5 Å, and to Cl within 0.35 more. Two anions are bonded within 2.1 Å, or 2.3 with Cl. A metal's count of O leaves out an added O₂. Its bond to O is broken or made if it passes that length by 0.15 Å on both sides.", "film's_making": "The film is modelled by 8 cubic, periodic and stoichiometric cells of 180 atoms, with no surface and no hydrogen of their own. A learned potential cooled each from a melt, at 10 K/ps from 1,900 to 700 K, at no pressure. r²SCAN relaxed the cells to zero pressure, though a cube keeps a shear stress of about 1 GPa, and aged them: it put a vacancy (neutral, and +2) or a proton at each O, or a hydride beside each metal atom, relaxed, undid that and relaxed again, and kept any form that was over 0.04 eV lower with no O–O or metal–metal bond. A wider search can still find lower ones. A sputtered or ALD film isn't made so, and its structure may differ.", "known_errors": "At 14 sites of seven such defects in two compositions, r²SCAN's search was repeated with about twice the starts and paths. Two, of F and Cl in an O's place, found lower starts and hadn't ended. Of the others' 14 lowest barriers, eight stayed within 0.05 eV, and six fell, by 3 to 23%, so a lower hop is often missed. Converged again in cells four times as large, in r²SCAN at the lower cutoff, 13 barriers moved by 0.06 eV (root mean square; 4% of their mean), and one of them by about 20%. Another, which moves 26 atoms, didn't converge there. At the same structures, 94 r²SCAN barriers, none of them O₂'s, differed in VASP by 0.05 eV (root mean square; 4% of their mean), and the oxide ion's by 9%. Against the RPA at the same structures, 131 barriers of F, Cl, N₂ and the oxide ion differed by 8% in r²SCAN, 4% in HSE06, 5% in DD-PBE0 and 14% in HISS (root mean squares, over their mean of 1.3 eV). But 31 of a peroxide were on average 5% under the RPA's in r²SCAN, and 28% over it in HSE06, 33% in DD-PBE0 and 55% in HISS. These defects' prefactors weren't tested, and nor was the harmonic approximation.", "lab_check": "We know of no measured barrier or rate that is surely this defect's, so these values are unchecked.", "cell": {"atoms": "In24 Ga48 O108", "side_Å": 13.1, "film's_density_g/cm³": 5.82}, "site": "cell 4, site 93, an O that was chosen at random, apart from its cell's others", "charges": [{"charge": "−2", "start": {"it_is": "an oxide ion", "its_anions": [{"atom": "O", "its_metals_(and_how_many_O_each_has)": "Ga at 1.88 Å (5 O), Ga at 1.92 Å (5 O), Ga at 1.92 Å (5 O)", "Bader_charge_e": -1.31}]}, "other_charges'_lowest_forms,_with_electrons_at_the_conduction_edge": {"0": {"away_Å": 5.5, "over_this_start,_with_that_move_but_no_barrier_eV": {"r²SCAN": 2.28, "HSE06": 2.5, "DD-PBE0": 3.36, "HISS": 3.19, "HSE06, relaxed": 2.58}}, "−1": {"away_Å": 0.1, "over_this_start,_with_that_move_but_no_barrier_eV": {"r²SCAN": 1.18, "HSE06": 1.61, "DD-PBE0": 2.07, "HISS": 2.13, "HSE06, relaxed": 1.61}}}, "search": "22 relaxations at neighbouring places, 21 NEBs and 19 saddles, some of which may be the same", "hops": [{"hop": "the spare oxide ion moves on", "the_spare's_place_moves,_whichever_O_takes_it,_by_Å": 4.28, "saddles_on_the_way": 1, "film's_change": {"furthest_move": "O by 1.81 Å", "move_over_0.5_Å": "5 O", "bonds_broken": "2 In–O and 2 Ga–O", "bonds_made": "1 In–O and 2 Ga–O"}, "saddle": {"its_unstable_mode_moves_most": "O", "moving_O's_metals": "Ga at 1.81 Å (4 O), Ga at 1.93 Å (5 O), In at 2.56 Å (6 O)", "atoms_within_3.5_Å_of_the_moving_O_xyz": "O 0.00 0.00 0.00; Ga 0.57 1.26 1.17; Ga -1.45 -1.21 0.41; O -0.27 -2.32 -0.68; Ga 1.50 -1.98 -0.17; Ga -1.74 1.44 -1.09; In 1.42 0.59 -2.05; O -0.06 2.01 -1.68; O -2.65 0.39 0.21; O 2.61 -0.46 -0.57; O -1.52 -1.25 2.22; O -0.50 1.26 2.65; O 2.41 1.36 1.46; O 0.77 3.07 0.79; O 2.03 -2.32 1.62", "imaginary_wavenumber_cm⁻¹": 133}, "end": {"it_is": "an oxide ion", "its_anions": [{"atom": "O", "its_metals_(and_how_many_O_each_has)": "Ga at 1.97 Å (5 O), Ga at 2.07 Å (5 O), In at 2.15 Å (6 O), In at 2.46 Å (5 O)", "Bader_charge_e": -1.31}]}, "end_over_the_start_eV": {"r²SCAN": 0.51, "HSE06": 0.44, "DD-PBE0": 0.43, "HISS": 0.36, "HSE06, relaxed": 0.44}, "barrier_eV": {"r²SCAN": 0.69, "HSE06": 0.67, "DD-PBE0": 0.66, "HISS": 0.61, "HSE06, relaxed": 0.67}, "barrier's_range_across_methods": {"eV": 0.08, "percent_of_their_mean": 12}, "zero-point_change_eV": 0.0, "rates": {"100 °C": {"prefactor_THz": 14.0, "log10_of_the_rate_per_second": {"r²SCAN": 3.8, "HSE06": 4.1, "DD-PBE0": 4.3, "HISS": 4.9, "HSE06, relaxed": 4.1}, "range_in_decades": 1.1}, "250 °C": {"prefactor_THz": 16.0, "log10_of_the_rate_per_second": {"r²SCAN": 6.5, "HSE06": 6.7, "DD-PBE0": 6.9, "HISS": 7.3, "HSE06, relaxed": 6.7}, "range_in_decades": 0.8}, "400 °C": {"prefactor_THz": 17.0, "log10_of_the_rate_per_second": {"r²SCAN": 8.0, "HSE06": 8.2, "DD-PBE0": 8.3, "HISS": 8.6, "HSE06, relaxed": 8.2}, "range_in_decades": 0.6}}}, {"hop": "the spare oxide ion moves on", "the_spare's_place_moves,_whichever_O_takes_it,_by_Å": 3.96, "saddles_on_the_way": 4, "film's_change": {"furthest_move": "O by 1.69 Å", "move_over_0.5_Å": "2 O and 1 Ga", "bonds_broken": "1 In–O and 3 Ga–O", "bonds_made": "4 Ga–O"}, "saddle": {"its_unstable_mode_moves_most": "O", "moving_O's_metals": "Ga at 1.84 Å (5 O), Ga at 1.94 Å (5 O)", "atoms_within_3.5_Å_of_the_moving_O_xyz": "O 0.00 0.00 0.00; Ga -1.10 -0.90 -1.16; Ga -1.24 1.18 0.90; Ga 1.21 1.88 -0.91; O 0.21 2.36 0.52; Ga -0.55 -1.62 1.85; O -1.68 -1.92 0.33; O -2.07 0.96 -1.56; O -1.26 0.10 2.48; O 0.24 -1.34 -2.53; O 0.54 1.62 -2.62; O 2.36 0.79 1.91; O 2.69 -1.69 -0.18; Ga 2.05 -1.58 -1.97; In 0.73 0.84 3.30", "imaginary_wavenumber_cm⁻¹": 119}, "end": {"it_is": "an oxide ion", "its_anions": [{"atom": "O", "its_metals_(and_how_many_O_each_has)": "Ga at 1.98 Å (5 O), Ga at 2.09 Å (5 O), Ga at 2.11 Å (6 O), Ga at 2.14 Å (6 O)", "Bader_charge_e": -1.33}]}, "end_over_the_start_eV": {"r²SCAN": 0.71, "HSE06": 0.76, "DD-PBE0": 0.79, "HISS": 0.88, "HSE06, relaxed": 0.78}, "barrier_eV": {"r²SCAN": 1.21, "HSE06": 1.18, "DD-PBE0": 1.19, "HISS": 1.2, "HSE06, relaxed": 1.19}, "barrier's_range_across_methods": {"eV": 0.03, "percent_of_their_mean": 3}, "zero-point_change_eV": -0.03, "rates": {"100 °C": {"prefactor_THz": 94.0, "log10_of_the_rate_per_second": {"r²SCAN": -2.4, "HSE06": -2.0, "DD-PBE0": -2.1, "HISS": -2.3, "HSE06, relaxed": -2.1}, "range_in_decades": 0.4}, "250 °C": {"prefactor_THz": 92.0, "log10_of_the_rate_per_second": {"r²SCAN": 2.3, "HSE06": 2.6, "DD-PBE0": 2.5, "HISS": 2.4, "HSE06, relaxed": 2.5}, "range_in_decades": 0.3}, "400 °C": {"prefactor_THz": 91.0, "log10_of_the_rate_per_second": {"r²SCAN": 4.9, "HSE06": 5.1, "DD-PBE0": 5.1, "HISS": 5.0, "HSE06, relaxed": 5.0}, "range_in_decades": 0.2}}}], "barriers_of_the_other_hops_that_were_found,_in_r²SCAN_at_the_lower_cutoff_eV": [1.47, 1.54, 1.8]}, {"charge": "0", "start": {"it_is": "a peroxide ion", "bonds": ["O–O at 1.458 Å"], "its_anions": [{"atom": "O", "its_metals_(and_how_many_O_each_has)": "Ga at 1.90 Å (4 O), Ga at 1.97 Å (5 O)", "Bader_charge_e": -0.76}, {"atom": "O", "its_metals_(and_how_many_O_each_has)": "In at 2.15 Å (5 O), In at 2.26 Å (5 O)", "Bader_charge_e": -0.64}]}, "other_charges'_lowest_forms,_with_electrons_at_the_conduction_edge": {"−1": {"away_Å": 5.5, "over_this_start,_with_that_move_but_no_barrier_eV": {"r²SCAN": -1.1, "HSE06": -0.89, "DD-PBE0": -1.29, "HISS": -1.06, "HSE06, relaxed": -0.97}}, "−2": {"away_Å": 5.5, "over_this_start,_with_that_move_but_no_barrier_eV": {"r²SCAN": -2.28, "HSE06": -2.5, "DD-PBE0": -3.36, "HISS": -3.19, "HSE06, relaxed": -2.58}}}, "search": "36 relaxations at neighbouring places, 21 NEBs and 24 saddles, some of which may be the same", "hops": [{"hop": "the O–O bond passes to another pair of O", "saddles_on_the_way": 1, "film's_change": {"furthest_move": "O by 3.35 Å", "move_over_0.5_Å": "4 O and 1 In", "bonds_broken": "3 In–O and 2 Ga–O", "bonds_made": "4 In–O and 2 Ga–O"}, "saddle": {"its_unstable_mode_moves_most": "O", "bonds": ["O–O at 2.042 Å", "O–O at 1.812 Å"], "its_anions": [{"atom": "O", "its_metals_(and_how_many_O_each_has)": "Ga at 2.24 Å (6 O), In at 2.24 Å (6 O)", "Bader_charge_e": -0.6}, {"atom": "O", "its_metals_(and_how_many_O_each_has)": "Ga at 1.81 Å (4 O), In at 2.07 Å (5 O)", "Bader_charge_e": -1.07}, {"atom": "O", "its_metals_(and_how_many_O_each_has)": "Ga at 1.86 Å (5 O), Ga at 1.91 Å (6 O), In at 2.34 Å (6 O)", "Bader_charge_e": -1.03}], "moving_O's_metals": "Ga at 2.24 Å (6 O), In at 2.24 Å (6 O)", "atoms_within_3.5_Å_of_the_moving_O_xyz": "O 0.00 0.00 0.00; O 0.33 1.68 0.59; O 0.18 -1.90 -0.73; Ga 1.67 0.57 1.37; In -1.35 0.50 1.71; Ga 1.91 -1.44 -0.92; O 2.61 0.24 -0.29; O -0.15 1.26 -2.57; O 0.47 0.41 2.87; O 2.07 -1.21 1.94; O -2.18 -1.42 1.84; In 2.00 1.17 -2.29; Ga 0.58 3.42 0.00", "imaginary_wavenumber_cm⁻¹": 283}, "end": {"it_is": "a peroxide ion", "bonds": ["O–O at 1.512 Å"], "its_anions": [{"atom": "O", "its_metals_(and_how_many_O_each_has)": "In at 2.07 Å (5 O), Ga at 2.13 Å (5 O)", "Bader_charge_e": -0.7}, {"atom": "O", "its_metals_(and_how_many_O_each_has)": "Ga at 1.86 Å (5 O), Ga at 2.29 Å (5 O)", "Bader_charge_e": -0.71}]}, "end_over_the_start_eV": {"r²SCAN": 0.1, "HSE06": 0.12, "DD-PBE0": 0.13, "HISS": 0.23, "HSE06, relaxed": 0.1}, "barrier_eV": {"r²SCAN": 1.02, "HSE06": 1.35, "DD-PBE0": 1.43, "HISS": 1.69, "HSE06, relaxed": 1.36}, "barrier's_range_across_methods": {"eV": 0.67, "percent_of_their_mean": 49}, "zero-point_change_eV": -0.04, "rates": {"100 °C": {"prefactor_THz": 8.3, "log10_of_the_rate_per_second": {"r²SCAN": -0.9, "HSE06": -5.3, "DD-PBE0": -6.4, "HISS": -10.0, "HSE06, relaxed": -5.4}, "range_in_decades": 9.1}, "250 °C": {"prefactor_THz": 6.6, "log10_of_the_rate_per_second": {"r²SCAN": 3.0, "HSE06": -0.2, "DD-PBE0": -0.9, "HISS": -3.5, "HSE06, relaxed": -0.2}, "range_in_decades": 6.5}, "400 °C": {"prefactor_THz": 5.9, "log10_of_the_rate_per_second": {"r²SCAN": 5.1, "HSE06": 2.7, "DD-PBE0": 2.1, "HISS": 0.1, "HSE06, relaxed": 2.6}, "range_in_decades": 5.0}}}], "barriers_of_the_other_hops_that_were_found,_in_r²SCAN_at_the_lower_cutoff_eV": [1.04, 1.19, 1.67, 1.77, 2.07, 2.62], "notes": ["r²SCAN's search also met a minimum 0.31 eV under the start, with the defect 3.4 Å away and 3 of the atoms moved by over 0.5 Å.", "In r²SCAN, HSE06, DD-PBE0, HISS and relaxed HSE06, another charge's lowest form lies under the top of every hop that was found, so it may sooner change its charge in a film that has free electrons. Doing so in place may take more."]}], "note_on_the_runs": "A run of rough relaxations has up to four, with the time of all and the steps of the longest.", "run_times": ["rough r²SCAN relaxations of a search, in our DFT code, 15 runs (181 atoms): 357 to 1,537 s each on 4 vCPUs (AMD EPYC, AMD EPYC 9755, Intel Xeon).", "rough r²SCAN bands, with their saddles and descents, in our DFT code, 42 runs (181 atoms): 201 to 6,649 s each on 4 vCPUs (AMD EPYC, AMD EPYC 9755, Intel Xeon).", "r²SCAN saddle search and single point, in our DFT code, 3 runs (181 atoms): 301 to 479 s each on 8 vCPUs (AMD EPYC 9755).", "single points in HSE06, DD-PBE0, HISS, with the search for lower states, in our DFT code, 6 runs (181 atoms): 39 to 42 s each on one H100.", "HSE06 saddle search and single point, in our DFT code, 3 runs (181 atoms): 28 to 30 s each on one H100.", "r²SCAN relaxation and single point, in our DFT code, 3 runs (181 atoms): 268 to 334 s each on 8 vCPUs (AMD EPYC 9755).", "HSE06 relaxation and single point, in our DFT code, 3 runs (181 atoms): 23 to 24 s each on one H100.", "the whole cell's rough r²SCAN force constants, by finite differences, in our DFT code, 5 runs (181 atoms): 184 to 192 s each on one H100."]}